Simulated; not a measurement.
{"series": "Local modes of Al_Hf–N_O in polar orthorhombic HfO₂, by charge", "what_changes": "the charge", "about": "These values are gathered from the members' own records, and the series may have further members that aren't given here. A pair of members is compared in the methods that have both. The methods disagree on it if two put it in opposite orders, each by more than any stated margin, and it's otherwise too close to tell if one is within that margin. Signs are counted likewise. A percentage is null where the mean size is within the margin. Agreement between methods doesn't show that they're right.", "quantities": [{"quantity": "the harmonic wavenumber of the highest local vibrational mode of the defect's light atoms and their neighbours, in cm⁻¹", "methods_and_checks": ["Plane-wave PAW DFT in VASP, by finite displacements, in cells of 64 to 224 sites. Each method relaxes the defect itself, on one fixed lattice. A mode counts as local only outside the host's phonon bands, so a defect with none may still vibrate faster than one whose mode lies in a gap between them. Another method's value is for the mode that is highest in r²SCAN, though it may not be that method's own highest. It's r²SCAN's value times their ratio, which may be from a smaller cell or fewer k-points. A small v is a vacancy. For modes of heavier atoms, r²SCAN passed a check against 45 measured lines in semiconductors, with none in an oxide. It found no mode for one. Its harmonic values of the rest were 2.0% off on average and 9% at worst, and its changes between defects in one host were 8% off, with the right sign in 269 of the 270 that were over 3%. HSE06 was about 2% off, and PBEsol and RPBE 3 to 4% too low."], "members": [{"member": "+1", "note": "In r²SCAN it lies 17% above the host's phonon bands. The light atom with the largest share is N (49%), which is nearest to O at 1.43 Å and Al at 1.92 Å.", "r²SCAN": 919.0, "HSE06": 1002.0, "PBEsol": 940.0, "RPBE": 905.0}, {"member": "+3", "note": "In r²SCAN it lies 48% above the host's phonon bands. The light atom with the largest share is N (58%), which is nearest to O at 1.34 Å and O at 1.36 Å.", "r²SCAN": 1163.0, "HSE06": 1243.0, "PBEsol": 1141.0, "RPBE": 1117.0}], "agreement": {"margin": 10.0, "all methods": {"on_each_member's_sign": {"agree": 2, "disagree": 0}, "on_each_pair's_order": {"agree": 1, "disagree": 0}}, "HSE06 against r²SCAN": {"on_each_member's_sign": {"agree": 2, "disagree": 0}, "on_each_pair's_order": {"agree": 1, "disagree": 0}, "mean_difference": 81.5, "mean_absolute_difference_as_percent_of_the_mean_size": 7.8, "mean_absolute_difference_in_changes_between_members_as_percent_of_their_mean_size": 1.2}, "PBEsol against r²SCAN": {"on_each_member's_sign": {"agree": 2, "disagree": 0}, "on_each_pair's_order": {"agree": 1, "disagree": 0}, "mean_difference": -0.5, "mean_absolute_difference_as_percent_of_the_mean_size": 2.1, "mean_absolute_difference_in_changes_between_members_as_percent_of_their_mean_size": 17.6}, "RPBE against r²SCAN": {"on_each_member's_sign": {"agree": 2, "disagree": 0}, "on_each_pair's_order": {"agree": 1, "disagree": 0}, "mean_difference": -30.0, "mean_absolute_difference_as_percent_of_the_mean_size": 2.9, "mean_absolute_difference_in_changes_between_members_as_percent_of_their_mean_size": 13.1}}}]}